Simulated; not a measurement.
{"formula": "K3Pt2O6", "space_group": "R-3", "property": "Bader charges", "method": {"name": "r²SCAN, with Bader's analysis of the density", "program": "our DFT code", "known_error": "In our tests on over 100 crystals, our DFT code's and VASP's mean charges of an element differed by 0.01 e in the median, and by about 0.3 e at most, in perchlorates, where our DFT code's match a calculation with all the electrons."}, "notes": ["A Bader charge is not an oxidation state: in a salt it's usually smaller, and in an alloy it also counts how the atoms share the space.", "Our own script averages the atoms' charges, and gives any maximum of the density on a bond between two like atoms of a non-metal or metalloid to those atoms.", "Electrons between the atoms, as in an electride, count as an atom's unless the density has a maximum there.", "The values leave out spin–orbit coupling.", "The remaining notes are on the crystal's structure and ground state.", "Without a U, r²SCAN can turn an insulating oxide or halide with moments into a metal.", "r²SCAN can give a metal moments that are too large, or that the real one lacks, and can choose the wrong order."], "caution": "The crystal's structure or ground state is in some doubt; see the notes after the results.", "values": {"mean_charges_e": {"K": 0.86, "Pt": 1.6, "O": -0.97}, "mean_basin_volumes_Å3": {"K": 20.1, "Pt": 13.4, "O": 15.4}}, "structure": {"cell": {"a": 10.671, "c": 11.107}, "sites": [["K", "18f", 0.021, 0.393, 0.3542], ["Pt", "3a", 0, 0, 0], ["Pt", "3b", 0, 0, 0.5], ["Pt", "6c", 0, 0, 0.2493], ["O", "18f", 0.0182, 0.1443, 0.3746], ["O", "18f", 0.021, 0.1465, 0.8757]], "relaxed_in": "r²SCAN", "starting_structure": "a guess, made by putting other elements into another crystal's structure, and relaxing or resizing it with learned potentials"}, "ground_state": {"method": "r²SCAN", "program": "our DFT code", "energy_above_hull_meV_per_atom": 0, "magnetic_order": "ferromagnetic", "kind_of_order_is_decided_in_this_method": false}, "notes_on_the_results": {"notes": ["The remaining notes are on the crystal's structure and ground state.", "The magnetic order is undecided, since the lowest states are too close to rank with confidence.", "The Pt ions lie on a symmetry axis and, by a rough count from the net moment, may have their d level partly filled, and no run started from a Jahn–Teller distortion that alternates from ion to ion. So r²SCAN could have missed a gap that needs such a distortion, or an order of the orbitals or charges.", "The moments vanish in a run with spin–orbit coupling, so the magnetic order that is given may exist only without it."]}, "run_times": {"this_property": ["Our DFT code, r²SCAN single point with Bader charges (22 atoms, 320 k-points, spin-polarised): 62 s on 16 vCPUs (AMD EPYC)."]}}